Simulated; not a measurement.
{"series": "Local modes of an interstitial atom in bulk 2H-WS₂", "what_changes": "the atom, with its charge", "about": "These values are gathered from the members' own records, and the series may have further members that aren't given here. A pair of members is compared in the methods that have both. The methods disagree on it if two put it in opposite orders, each by more than any stated margin, and it's otherwise too close to tell if one is within that margin. Signs are counted likewise. A percentage is null where the mean size is within the margin. Agreement between methods doesn't show that they're right.", "quantities": [{"quantity": "the harmonic wavenumber of the highest local vibrational mode of the defect's light atoms and their neighbours, in cm⁻¹", "methods_and_checks": ["Plane-wave PAW DFT in VASP, by finite displacements, in cells of 64 to 224 sites. Each method relaxes the defect itself, on one fixed lattice. A mode counts as local only outside the host's phonon bands, so a defect with none may still vibrate faster than one whose mode lies in a gap between them. Another method's value is for the mode that is highest in r²SCAN, though it may not be that method's own highest. It's r²SCAN's value times their ratio, which may be from a smaller cell or fewer k-points. A small v is a vacancy. For modes of H, r²SCAN passed a check against 43 measured lines, mostly stretches, in Si, Ge, III–V and II–VI compounds and oxides. Taking the anharmonic fundamental where one is given, it was 3.3% off on average and 12% at worst, and its changes between defects in one host were 15% off, with the right sign in all 61 that were over 3%. Ten of those stretches have only a harmonic value, which was 5% too high on average. With the same anharmonic shifts, HSE06 was about 4% off (mostly too high), PBEsol 6% (mostly too low) and RPBE 3%."], "members": [{"member": "H_i(+1)", "note": "In r²SCAN it lies 253% above the host's phonon bands. The light atom with the largest share is H (100%), which is nearest to W at 1.85 Å and W at 1.85 Å.", "r²SCAN": 1584.0, "HSE06": 1600.0, "PBEsol": 1579.0, "RPBE": 1575.0}, {"member": "H_i(-1)", "note": "In r²SCAN it lies 238% above the host's phonon bands. The light atom with the largest share is H (98%), which is nearest to S at 1.48 Å.", "r²SCAN": 1520.0, "HSE06": 1691.0, "PBEsol": 1120.0, "RPBE": 1336.0}, {"member": "H_i(0)", "note": "In r²SCAN it lies 306% above the host's phonon bands. The light atom with the largest share is H (98%), which is nearest to S at 1.43 Å.", "r²SCAN": 1824.0, "HSE06": 1965.0, "PBEsol": 1532.0, "RPBE": 1726.0}], "agreement": {"margin": 10.0, "all methods": {"on_each_member's_sign": {"agree": 3, "disagree": 0}, "on_each_pair's_order": {"agree": 1, "disagree": 2}}, "HSE06 against r²SCAN": {"on_each_member's_sign": {"agree": 3, "disagree": 0}, "on_each_pair's_order": {"agree": 2, "disagree": 1}, "mean_difference": 109.0, "mean_absolute_difference_as_percent_of_the_mean_size": 6.7, "mean_absolute_difference_in_changes_between_members_as_percent_of_their_mean_size": 51.0}, "PBEsol against r²SCAN": {"on_each_member's_sign": {"agree": 3, "disagree": 0}, "on_each_pair's_order": {"agree": 2, "disagree": 1}, "mean_difference": -232.0, "mean_absolute_difference_as_percent_of_the_mean_size": 14.1, "mean_absolute_difference_in_changes_between_members_as_percent_of_their_mean_size": 129.9}, "RPBE against r²SCAN": {"on_each_member's_sign": {"agree": 3, "disagree": 0}, "on_each_pair's_order": {"agree": 3, "disagree": 0}, "mean_difference": -97.0, "mean_absolute_difference_as_percent_of_the_mean_size": 5.9, "mean_absolute_difference_in_changes_between_members_as_percent_of_their_mean_size": 57.6}}}]}